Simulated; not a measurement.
{"property": "nucleation of a metal on a surface: a small cluster, flat against heaped", "metal": "Bi", "atoms": 3, "substrate": "Pt(111)", "series": ["Bi clusters on Pt(111), by the number of atoms", "Clusters of 3 atoms on Pt(111), by the metal", "Clusters of 3 Bi atoms, by the substrate"], "slab": "The slab was cut from the bulk crystal, and its lowest 32 atoms are held. Its cell has 64 atoms.", "method": "Plane-wave PAW DFT, with a dipole correction, a 3×3 k-mesh and 0.15 eV of Gaussian smearing, from which the energies are extrapolated to none. r²SCAN+rVV10 (cutoff 570 eV) chose the structures. RPBE (420 eV) and PBEsol (420 eV) relaxed those again wherever they give a value, with no wider search. Each of these has its own lattice constant. In the DFT code each final energy had a search for lower electronic states with collinear spins, which doesn't try every magnetic order. There is no spin–orbit, zero-point or thermal term, and no vibrations were calculated. The free atom is in each method's lowest state, which needn't be the real atom's.", "search": "The learned potentials PET-MAD-S v1.6.0 and PET-OMat-S v1.0.0 (with D3) relaxed 200 random, grown and altered starts, and any that split or came within 4.3 Å of its periodic image was dropped. r²SCAN+rVV10 at 450 eV on a 2×2 k-mesh shifted off Γ began to relax 3 of their low structures, and went on with 2, of which 2 had the full settings. A potential also chose some of the relaxations' steps, but every structure here ends on DFT's own forces (at most 0.06 eV/Å, or 0.08 in the other relaxed methods).", "definitions": "A cluster is heaped if an atom sits on top of others, or stands over 1.2 Å above one and clearly further from the slab, so an upright one counts. Any other is called flat, and can be tilted, puckered or even three-dimensional. Either may be a saddle. One under which a bond of the slab has parted counts apart, as reacted. Reactions, alloying and defects weren't searched for. But for their difference, the energies are of the lower of flat and heaped, and a positive binding is a gain.", "known_errors": "This method missed our own marks against measurements. In r²SCAN+rVV10, dimers' binding on metals had a median error of 47% (0.09 eV; always guessing the measured median gives 34%), too strong in 6 of 14, with the right sign in 10 of 11 changes over 0.1 eV. Lone atoms' binding, nearly all on metals, had a median error of 26% (0.53 eV; always guessing the measured median gives 15%), too strong in 21 of 26, with the right sign in 48 of 62 changes over 0.1 eV. Whether the flat cluster of six is the lower gave the observed wetting in 50 of 59 pairs, and wrongly said 'wets' in 9 and 'does not wet' in 0, while guessing that metals alone are wetted gets 50. No nitride, silica or passivated face was among these. A search of twice the effort from another seed, on 25 random pairs of this sort, ended over 0.1 eV lower for 8 of 129 structures and as much higher for 1 (by at most 1.2 eV, or 11% of that one's binding against free atoms). It found 6 forms that the first hadn't, and missed 3. With a denser mesh (and a metal one layer thicker) or a wider sheet, the binding per atom of 12 clusters of four against free atoms moved by at most 0.09 eV (2%). Heaped less flat moved by at most 0.11 eV (10% of its mean size), but for one case whose new search missed the lowest heap, by 2.0 eV.", "doubts": ["Some of these results are doubtful; see the notes after them."], "energies_eV": {"binding per atom, against lone adatoms": {"r²SCAN+rVV10": -0.35, "RPBE": -0.33, "PBEsol": -0.31}, "binding of the last atom, against a lone adatom": {"r²SCAN+rVV10": -0.61, "RPBE": -0.6, "PBEsol": -0.54}, "binding per atom, against free atoms": {"r²SCAN+rVV10": 4.26, "RPBE": 3.51, "PBEsol": 4.48}}, "agreement_on_the_sign": {"binding per atom, against lone adatoms": "all 3 methods agree"}, "forms_not_found": {"heaped": "The potentials' search gave no heaped structure, so DFT tried none."}, "structures_in_r²SCAN+rVV10": {"surface_cell_ang": [[11.1, 0.0], [5.55, 9.62]], "flat": {"shape": "planar", "raised_atoms": 0, "distances_between_neighbours_ang": [3.4, 3.77], "each_atom's_nearest_in_the_slab_ang": ["Pt 2.62, Pt 2.65, Pt 2.80", "Pt 2.62, Pt 2.71, Pt 2.75", "Pt 2.62, Pt 2.63, Pt 2.79"], "heights_over_the_clean_slab's_highest_atom_but_H_ang": [2.17, 2.21, 2.14], "largest_move_of_a_slab_atom_but_H_ang": 0.2, "bader_charge_e": 1.95, "atoms'_Hirshfeld_moments_muB": [0.0, 0.0, 0.0], "moment_of_the_cell_muB": 0.0, "work_function_eV": 4.24, "binding_within_the_cluster_lifted_off_and_frozen_eV": 1.87, "binding_of_that_frozen_cluster_to_the_slab_eV": 10.92, "distance_to_its_periodic_image_ang": 6.5, "atoms_from_its_middle_ang": ["Bi 2.17 -1.12 -0.01", "Bi -1.22 -1.32 0.04", "Bi -0.95 2.44 -0.03"], "nearest_slab_atoms_ang": ["Pt 3.32 -2.10 -2.15", "Pt -2.44 -2.08 -2.15", "Pt -2.46 2.83 -2.14", "Pt 0.56 2.85 -2.15", "Pt 1.86 0.46 -2.11", "Pt -0.98 0.46 -1.99", "Pt 0.46 -2.08 -2.00"]}}, "lone_adatom": {"binding_against_the_free_atom_eV": {"r²SCAN+rVV10": 4.62, "RPBE": 3.85, "PBEsol": 4.79}, "in_r²SCAN+rVV10": {"each_atom's_nearest_in_the_slab_ang": ["Pt 2.65, Pt 2.65, Pt 2.65"], "heights_over_the_clean_slab's_highest_atom_but_H_ang": [2.13], "largest_move_of_a_slab_atom_but_H_ang": 0.13, "bader_charge_e": 0.79, "atoms'_Hirshfeld_moments_muB": [0.0], "moment_of_the_cell_muB": 0.0, "work_function_eV": 5.06}}, "free_atom's_unpaired_electrons": {"r²SCAN+rVV10": 3.0, "RPBE": 3.0, "PBEsol": 3.0}, "clean_slab_in_r²SCAN+rVV10": {"work_function_eV": 5.83}, "other_runs": "Those of the lone adatom, the clean slab and the other references are in this pair's record of two atoms, and each smaller cluster's in its own.", "notes_on_the_results": {"doubts": ["With 3 Bi a learned potential gave a lower structure that came too near its periodic image, such as an endless chain, so a larger cell may hold a lower and longer shape.", "The program questioned the state or energy of the lone adatom in r²SCAN+rVV10 (unconfirmed_nonmagnetic_state), the flat cluster of 2 in r²SCAN+rVV10 (unconfirmed_nonmagnetic_state), the flat cluster in r²SCAN+rVV10 (unconfirmed_nonmagnetic_state) and the clean slab in r²SCAN+rVV10 (unconfirmed_nonmagnetic_state)."]}, "run_times": ["search for a cluster's structures on the learned potential PET-MAD-S v1.6.0 (67 atoms): 428 s on 8 vCPUs (AMD EPYC).", "search for a cluster's structures on the learned potential PET-OMat-S v1.0.0 (67 atoms): 139 s on 8 vCPUs (Intel Xeon).", "r²SCAN+rVV10 points of a first look at a cluster (first steps chosen on PET-MAD-S v1.6.0, corrected to them), in the DFT code (67 atoms): 38 s on one H100.", "r²SCAN+rVV10 points of a first look at a cluster (first steps chosen on PET-OMat-S v1.0.0, corrected to them), in the DFT code, 2 runs (67 atoms): 16 to 22 s each on one H100.", "r²SCAN+rVV10 points that relax a cluster (first steps chosen on PET-OMat-S v1.0.0, corrected to them), in the DFT code, 2 runs (67 atoms): 14 to 16 s each on one H100.", "r²SCAN+rVV10 points that relax a cluster, with the search for lower states (first steps chosen on PET-OMat-S v1.0.0, corrected to them), in the DFT code, 2 runs (67 atoms): 93 to 119 s each on one H100.", "RPBE points that relax a cluster, with the search for lower states (first steps chosen on PET-OMat-S v1.0.0, corrected to them), in the DFT code (67 atoms): 27 s on one H100.", "PBEsol points that relax a cluster, with the search for lower states (first steps chosen on PET-OMat-S v1.0.0, corrected to them), in the DFT code (67 atoms): 35 s on one H100.", "r²SCAN+rVV10 single points of a cluster lifted off its slab, with the search for lower states, in the DFT code (3 atoms): 14 s on one H100."]}